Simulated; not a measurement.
{"formula": "Mn3Cr9S16", "space_group": "R3m", "property": "magnetic ground state among collinear orders", "method": {"name": "r²SCAN", "program": "dft", "known_error": "On metals of V to Ni other than oxides and halides in our tests, it told rightly whether a magnet has a net moment or is an antiferromagnet in 82 of 96, made strong magnets' net moments 14% too large on average, and gave moments to 13 of 22 that have no magnetic order. Its competing phases and elements may have used any of our builds. Put on one zero, their energies agreed within 0.13 meV per atom in nine of ten, but about one magnetic run in fifty ended in another state."}, "notes": ["The moments are spins alone, and a site's is that within a sphere whose radius is about 0.4 of its atom's shortest bond.", "A label such as Mn1 counts that element's sites, in the structure's order.", "The polarisation is averaged over about 0.1 eV.", "Without a U, r²SCAN can turn an insulating sulfide or selenide with moments into a metal, as r²SCAN did GaV₄S₈ in our tests, though most such metals had no gap in HSE06 either.", "r²SCAN can give a metal moments that are too large, or that the real one lacks, and can choose the wrong order."], "caution": "Some of these results are doubtful; see the notes after them.", "values": {"magnetic_order": "ferrimagnetic", "kind_of_order_is_decided_in_this_method": false, "net_moment_μB_per_formula_unit": 33.0, "magnetisation_T": 0.75, "site_moments_μB": {"Mn1": 4.11, "Mn2": 4.15, "Mn3": -4.09, "Cr1": 2.89, "Cr2": 3.22, "Cr3": 2.79, "Cr4": 2.87, "Cr5": 2.85, "S1": -0.05, "S2": -0.07, "S3": -0.13, "S4": -0.06, "S5": -0.05, "S6": -0.1, "S7": -0.05, "S8": -0.07}, "spin_polarisation_at_fermi_level_percent": 100, "whole_band_gap_of_the_insulating_spin_eV": 1.74, "list_of_orders": [{"order": "spins opposed in none of the Cr1–Cr5 pairs at 3.55 Å, none of the Cr3–Cr4 pairs at 3.58 Å, none of the Cr3–Cr5 pairs at 3.59 Å, all of the Cr3–Mn2 pairs at 4.20 Å and none of the Cr5–Mn3 pairs at 4.20 Å", "energy_meV_per_magnetic_atom": -0.4}, {"order": "parallel spins", "energy_meV_per_magnetic_atom": 0}, {"order": "the ground state's order (spins opposed in none of the Cr1–Cr5 pairs at 3.55 Å, none of the Cr3–Cr4 pairs at 3.58 Å, none of the Cr3–Cr5 pairs at 3.59 Å, none of the Cr3–Mn2 pairs at 4.20 Å and all of the Cr5–Mn3 pairs at 4.20 Å)", "energy_meV_per_magnetic_atom": 0.5}, {"order": "Cr opposed to Mn (spins opposed in none of the Cr1–Cr5 pairs at 3.55 Å, none of the Cr3–Cr4 pairs at 3.58 Å, none of the Cr3–Cr5 pairs at 3.59 Å, all of the Cr3–Mn2 pairs at 4.20 Å and all of the Cr5–Mn3 pairs at 4.20 Å)", "energy_meV_per_magnetic_atom": 6.1}, {"order": "spins opposed in all of the Cr1–Cr5 pairs at 3.55 Å, none of the Cr3–Cr4 pairs at 3.58 Å, none of the Cr3–Cr5 pairs at 3.59 Å, none of the Cr3–Mn2 pairs at 4.20 Å and all of the Cr5–Mn3 pairs at 4.20 Å", "energy_meV_per_magnetic_atom": 12.4}]}, "structure": {"cell": {"a": 7.168, "c": 34.781}, "sites": [["Mn", "3a", 0, 0, 0], ["Mn", "3a", 0, 0, 0.1244], ["Mn", "3a", 0, 0, 0.4998], ["Cr", "3a", 0, 0, 0.3116], ["Cr", "3a", 0, 0, 0.6245], ["Cr", "3a", 0, 0, 0.8125], ["Cr", "9b", 0.1664, 0.8336, 0.3949], ["Cr", "9b", 0.1663, 0.8337, 0.8958], ["S", "3a", 0, 0, 0.1929], ["S", "3a", 0, 0, 0.4312], ["S", "3a", 0, 0, 0.6916], ["S", "3a", 0, 0, 0.932], ["S", "9b", 0.1515, 0.8485, 0.7684], ["S", "9b", 0.1527, 0.8473, 0.2691], ["S", "9b", 0.1812, 0.8188, 0.022], ["S", "9b", 0.1815, 0.8185, 0.5225]], "relaxed_in": "r²SCAN", "starting_structure": "a guess, made by putting other elements into another crystal's structure, and relaxing or resizing it with learned potentials"}, "ground_state": {"method": "r²SCAN", "program": "dft", "energy_above_hull_meV_per_atom": 13}, "notes_on_the_results": {"notes": ["By their coarse meshes of k-points, the list's energies can be several meV off.", "The magnetic order is undecided, since the lowest states are too close to rank with confidence. One of them has a net moment of 43.0 μB per formula unit, and the values are for another. Spins are parallel out to 4.18 Å, and opposed in all of the Cr4–Mn3 pairs at 4.19 Å and in none of the Cr5–Mn2 pairs at 4.19 Å.", "This is the lowest state found from 60 collinear starts. The list's distances and energies, per Mn or Cr atom, are from rougher runs with fewer k-points, on the structure relaxed from parallel spins. With the two compared states relaxed and with the full k-points, this state lies 0.5 meV per Mn or Cr atom below parallel spins. The order that is lowest in the list has no final run to set against this one, so the pattern of the opposed spins is in doubt. The list leaves out further states, from +1.9 up.", "The Cr ions lie on a symmetry axis and, by a rough count from the net moment, may have their d level partly filled, and no run started from a Jahn–Teller distortion that alternates from ion to ion. So r²SCAN could have missed a gap that needs such a distortion, or an order of the orbitals or charges.", "The ground state's Fermi level lies about 0.3 eV below a gap of about 0.6 eV, with 1 hole between them for every 28 atoms. It is a half-metal, with its gap in the minority spin."]}}